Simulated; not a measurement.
{"reaction": "Al(CH3)2Cl + HCl → Al(CH3)Cl2 + CH4", "what": "Protolysis in the gas: the Cl of HCl takes the place of CH3 on Al, and that leaves with its H.", "about": "One reaction of two uncharged molecules in the gas. The first is a precursor for atomic layer or chemical vapour deposition, a fragment of one or the product of its earlier exchanges, and the other a co-reactant, etchant, by-product or radical that it may meet. Such reactions run where doses overlap, and are only analogues of those on a surface. The reaction was listed by rule, so the same pair may react faster in another way, and its molecules may never have been made. Each is taken as a monomer, though some, such as BH3 and many of Al's, dimerise. Formulas show which atoms are joined, and no multiple bonds.", "method": {"program": "PySCF 2.15.1, in Gaussian basis sets with density fitting. Elements beyond Kr have scalar-relativistic core potentials, and lighter ones no relativity.", "search": "The learned potential OrbMol-v2 searched each molecule's shapes, conformers and spins. It sought the path from random guesses with the bonds half made, and by drawing the free molecules together, and followed each saddle down on both sides. Isomers of one complex are taken to interconvert freely.", "structures": "The lowest few forms of each molecule and the lowest path's saddles were relaxed in ωB97X-D3(BJ), in def2-TZVP with def2-SVP on C and H. So were that path's intermediates, and the reactants' complex and the deepest one where the potential binds them by over 34 kJ/mol, in one whole spin. That functional also gave the harmonic vibrations (by finite differences), the dipoles, the Mayer bond orders and the Hirshfeld charges, whose free atoms are spherical, spin-restricted Hartree–Fock ones.", "energies": "Single points on those structures in def2-TZVPD, with no counterpoise correction. ωB97M-V is the main method, and each molecule has the spin that is lowest in it. Open shells are unrestricted, and so is a singlet saddle, pair's complex or molecule with a partly filled d shell, where ωB97X-D3(BJ) finds that lower. Those states were tested for stability only in that functional, from which the others start. The d⁰ molecules of Cr, Ru and Os were tested too, unless a doubt says otherwise, but are taken as open shells only where all four functionals prefer that by 8 kJ/mol or more, since exact exchange favours it. Other singlet molecules are restricted and untested. r²SCAN has no exact exchange, and usually puts barriers too low. Spin–orbit coupling is left out, but for the levels of free O, OH and halogen atoms, which are from separate first-order PBE0 runs in our DFT code.", "CCSD(T)": "On restricted Hartree–Fock orbitals with a frozen core, in def2-TZVPP, plus MP2's change on going to def2-QZVPP. It isn't extrapolated to a complete basis. Transition metals' outer s and p shells, and the d shells of Ga to Br and In to I, are correlated in these valence bases with no counterpoise correction, which overbinds their saddles and complexes (by up to 26 kJ/mol, or 39%, in a few tests in MP2).", "thermal_terms": "Ideal gases at 1 bar, of rigid rotors with unscaled harmonic vibrations, each in one conformer. The entropy of modes under about 100 cm⁻¹ is damped by Grimme's formula. All the methods share these terms.", "rates": "Transition-state theory from the free reactants over each saddle, with Eckart's tunnelling. That is in series with their meeting, as hard spheres 5 Å across, and with the products' parting, by detailed balance with such a meeting (or for a single product, with its falling apart at kT/h). They're forward rates, in the limit of high pressure, with any complex in a steady state. An error of 10 kJ/mol changes one eightfold at 300 °C. The shared entropies' error can be tenfold too, and isn't in the spread."}, "known_errors": ["Against measurements on small molecules, ωB97M-V missed three of our five marks. Its reaction enthalpies are off by 7 kJ/mol on average (8%) in 27 cases with no transition metal, which passed, and by 20 (24%) in 14 with one, which missed. Its 16 rates of abstraction are off threefold on average, which passed. Its 12 other rates are off twentyfold, and their changes between like cases by 106%, which missed. The worst are its only two of transition metals: Ti(NMe2)4 with NH3 is ten million times too slow, for no known reason, and Fe(CO)4 with H2, which changes spin, 20,000 times too fast. Its 20 activation energies are off by 7 kJ/mol (42%), which missed. In that order CCSD(T), which lacks that Ti case, is off by 6%, 16%, elevenfold, eightfold and 21%. Four more cases have no calculated rate. Nearly all the rates are of silanes and germanes, and none is of Mo, W, Ru, Rh or Ir, nor of an exchange between centres, a silylation, an addition to an oxo or a transfer of O.", "In 47 random cases with a rate, most of them small, a separate search from other random starts gave one over ten times higher in 1 (2%), by 300,000 times, and over ten times lower in 2.", "DFT refines only the potential's lowest saddle for a stage, unless that fails. "], "molecules": {"Al(CH3)2Cl": {"spin": "singlet", "reacting_bonds": ["Al–C 1.94 Å, order 1.10"], "charges_e": ["Al +0.58"], "dipole_D": 2.18, "symmetry_number": 2}, "HCl": {"spin": "singlet", "reacting_bonds": ["H–Cl 1.28 Å, order 0.99"], "dipole_D": 1.26, "symmetry_number": 1}, "Al(CH3)Cl2": {"spin": "singlet", "reacting_bonds": ["Al–Cl 2.09 Å, order 1.21"], "charges_e": ["Al +0.56"], "dipole_D": 2.13, "symmetry_number": 2}, "CH4": {"spin": "singlet", "reacting_bonds": ["H–C 1.10 Å, order 1.00"], "dipole_D": 0.0, "symmetry_number": 12}}, "reaction_enthalpy_at_298_K_kJ_mol": {"ωB97M-V": -155.9, "PW6B95-D3(BJ)": -160.0, "PBE0-D3(BJ)": -155.4, "r²SCAN-D4": -161.3, "CCSD(T)": -158.0, "range": "5.9 kJ/mol, 4% of their mean size", "signs": "agree"}, "of_which_zero_point_kJ_mol": 11.2, "reaction_entropy_at_298_K_J_mol_K": -13.3, "ωB97M-V_reaction_free_energy_at_1_bar_kJ_mol": {"100 °C": -151.1, "200 °C": -149.9, "300 °C": -148.6, "400 °C": -147.1}, "paths": [{"whole_spin": "singlet", "tries": 192, "path": "The lowest found. A lower one may exist.", "stages": [{"saddle_between": "the reactants' complex and the products' complex, by descents in DFT", "imaginary_mode_cm-1": "727i", "enthalpy_over_the_free_reactants_at_298_K_kJ_mol": {"ωB97M-V": 7.1, "PW6B95-D3(BJ)": 2.5, "PBE0-D3(BJ)": -8.0, "r²SCAN-D4": -13.9, "CCSD(T)": 11.6, "range": "25.5 kJ/mol, 296% of their mean size", "signs": "differ"}, "of_which_zero_point_kJ_mol": 2.1, "entropy_at_298_K_J_mol_K": -142.8, "parting": ["Al–C 2.03 Å, order 0.84", "H–Cl 1.43 Å, order 0.63"], "forming": ["Al–Cl 2.43 Å, order 0.50", "H–C 1.65 Å, order 0.20"], "charge_on_the_first_reactants_atoms_e": -0.07, "structure_Å": "Al 0.00 0.00 0.00; C 0.97 -0.42 1.62; H 1.20 -1.50 1.66; H 0.40 -0.16 2.52; H 1.93 0.12 1.66; C -0.95 1.79 -0.11; H -1.03 2.26 0.88; H -1.86 2.04 -0.69; H -0.14 2.29 -0.67; Cl 0.70 -0.63 -1.89; Cl -2.24 -0.94 0.18; H -1.89 0.43 -0.01"}], "lowest_complexes_found": [{"what": "the reactants' complex", "enthalpy_over_the_free_reactants_at_298_K_kJ_mol": {"ωB97M-V": -27.8, "PW6B95-D3(BJ)": -27.4, "PBE0-D3(BJ)": -28.9, "r²SCAN-D4": -28.8, "range": "1.5 kJ/mol, 5% of their mean size", "signs": "agree"}, "entropy_at_298_K_J_mol_K": -125.0, "parting": ["Al–C 1.94 Å, order 1.09", "H–Cl 1.29 Å, order 0.93"], "forming": ["Al–Cl 2.65 Å, order 0.30", "H–C 3.90 Å, order 0.00"], "charge_on_the_first_reactants_atoms_e": -0.2}]}], "rates": {"°C": [100, 200, 300, 400], "log10_rate_constant_cm3_per_molecule_and_s": {"ωB97M-V": [-14.7, -14.4, -14.1, -13.9], "PW6B95-D3(BJ)": [-14.1, -13.9, -13.7, -13.5], "PBE0-D3(BJ)": [-12.7, -12.8, -12.8, -12.7], "r²SCAN-D4": [-11.9, -12.1, -12.2, -12.3], "CCSD(T)": [-15.3, -14.9, -14.5, -14.2], "range": [3.4, 2.8, 2.3, 1.9]}, "ωB97M-V_log10_chance_per_collision": [-5.4, -5.1, -4.8, -4.6], "ωB97M-V_limited_at_300_°C_by": "a saddle", "ωB97M-V_tunnelling_factor_at_the_highest_saddle": [1.4, 1.2, 1.1, 1.1]}, "run_times": ["search over shapes, conformers and spins, with the learned potential OrbMol-v2, 4 runs (2 to 10 atoms): 9 to 28 s each on 4 vCPUs (AMD EPYC, Intel Xeon).", "ωB97X-D3(BJ) relaxations and vibrations, and single points in four functionals, in PySCF, 4 runs (2 to 10 atoms): 8 to 141 s each on 4 vCPUs (AMD EPYC).", "search for a reaction's path, with the learned potential OrbMol-v2, 2 runs (12 atoms): 241 to 445 s each on 16 vCPUs (AMD EPYC).", "ωB97X-D3(BJ) saddle search and vibrations, and single points in four functionals, in PySCF (12 atoms): 605 s on 8 vCPUs (AMD EPYC).", "ωB97X-D3(BJ) relaxation of a complex, its vibrations, and single points in four functionals, in PySCF (12 atoms): 241 s on 8 vCPUs (AMD EPYC).", "CCSD(T) in a triple-zeta basis, and MP2 in that and a quadruple-zeta one, in PySCF, 3 runs (7 to 12 atoms): 114 to 503 s each on 8 vCPUs (AMD EPYC).", "CCSD(T) in a triple-zeta basis, and MP2 in that and a quadruple-zeta one, in PySCF, 2 runs (2 to 5 atoms): 4 to 7 s each on 4 vCPUs (AMD EPYC)."]}